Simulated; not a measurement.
{"material": "F-43m BP(111)B on P6₃/mmc BN(0001)", "family": "junctions of semiconductors and insulators", "design": {"substrate": "BN", "film": "BP", "fit": 1}, "method": "One abrupt interface between two stoichiometric slabs in vacuum, at 0 K, with the film strained to the substrate. Indices are on the axes of each space group's standard setting. Each crystal was relaxed beforehand in r²SCAN+rVV10 in VASP. The learned potential PET-MAD ranked its faces and endings, and with D3 chose the arrangement, and but for magnetic metals and some other magnets set the film's thinning and inner displacements and each slab's far face, which DFT holds as they are. r²SCAN+rVV10 in our DFT code (PAW, 480 eV, dipole correction) relaxed up to 6 Å on each side of the interface, and the same atoms of each slab alone, for up to three pairs of endings. The values are those of the pair with the highest work of separation less the cost of its two cuts, which is the potential's less what the bare slabs gain in DFT. Band edges are those of the unstrained bulk crystals in HSE06, plus any spin–orbit shift from r²SCAN in VASP, lined up by the atoms' potentials in each slab's middle, and followed to the interface along any field there.", "check_against_measurements": {"summary": "The valence offsets were compared with published measurements on 103 pairs, whatever face was measured, and the conduction offsets on 40, many of them derived from measured gaps. They were 0.91 and 0.93 eV off (root mean square). Half of the valence offsets were within 0.38 eV, but 19 missed by over 1 eV, and the worst by 3.9 eV. Sorted afterwards, those with a face that is said to be made neutral by a partly filled plane, or with a warning of a field, did no better than predicting no change, and those with a gap of over 6 eV were about 1.2 eV off. The work and the dipole are unchecked. About a fifth of the library was added after this comparison: most of its magnets, ordered alloys and semimetals, every crystal of over 24 atoms, and those with Pr, Nd or a noble gas.", "properties": {"valence offset": {"bar": "missed, with a mean error in a change of 0.92 eV, against a bar of 0.35 and 1.76 for predicting no change", "least_change_taken_as_resolved": "0.95 eV"}, "conduction offset": {"bar": "missed, with a mean error in a change of 0.70 eV, against a bar of 0.35 and 1.42 for predicting no change", "least_change_taken_as_resolved": "0.95 eV"}}}, "known_limit": "Our DFT code often warns that a k-mesh, which is shifted off Γ, lacks the crystal's symmetry. For 107 bulk crystals with that warning, the HSE06 gaps were within 0.1 eV of VASP's. Its effect on the slabs is untested.", "warnings": ["Nothing tests how far the two crystals would react in time, or whether this interface could be grown. Other faces, endings or oxygen contents can give very different values."], "caution": "Some of these results are doubtful; see the notes after them.", "substrate": {"formula": "BN", "space_group": "P6_3/mmc", "lattice_lengths_A": [2.502, 2.502, 6.471], "face": "(0001)", "cells_in_the_ending": 1, "outer_planes_before_relaxing": "BN, BN at 3.2 Å", "on_the_relaxed_bare_face": "each element's outermost atom lies at a depth of 0.0 Å for B and 0.0 Å for N", "hse06_gap_eV": 5.52, "r2scan_rvv10_gap_without_spin_orbit_coupling_eV": 4.72, "spin_orbit_coupling_included": false, "bare_ionisation_energy_eV": 6.59, "bare_electron_affinity_eV": 1.07}, "film": {"formula": "BP", "space_group": "F-43m", "lattice_lengths_A": [4.527, 4.527, 4.527], "face": "(111)B", "cells_in_the_ending": 4, "outer_planes_before_relaxing": "B, P₄ at 2.0 Å, B₄ at 2.6 Å", "on_the_relaxed_bare_face": "each element's outermost atom lies at a depth of 0.0 Å for B and 0.6 Å for P", "note": "The lattice lengths are the unstrained crystal's, and the bare levels the strained film's.", "hse06_gap_eV": 1.95, "r2scan_rvv10_gap_without_spin_orbit_coupling_eV": 1.38, "spin_orbit_coupling_included": false, "bare_ionisation_energy_eV": 6.0, "bare_electron_affinity_eV": 4.05}, "fit": "4 cells of BP(111)B on 7 of BN(0001), with [1-10] along [5-4-10], in 38.0 Å² and 156 atoms; the film is strained by +3.4% and +3.4% in the plane and −0.7% along its normal", "values": {"valence_offset_eV": 1.02, "conduction_offset_eV": -2.55, "work_of_separation_J_per_m2": 0.34, "shortest_distance_across_A": 3.0, "interface_dipole_eV": 0.43, "alignment": "straddling (type I), with the lower conduction edge in BP and the higher valence edge in BP"}, "standard_errors": {}, "definitions": {"valence_offset_eV": "The film's valence edge less the substrate's.", "conduction_offset_eV": "The film's conduction edge less the substrate's.", "work_of_separation_J_per_m2": "The energy to part the interface into two relaxed slabs, with the film still strained.", "shortest_distance_across_A": "The shortest distance between an atom of the substrate and one of the film.", "interface_dipole_eV": "How far joining raises the film's levels against the substrate's, from where a common vacuum level puts them."}, "search": ["the learned potential PET-MAD, with D3's dispersion, relaxed 32 placings of 2 pairs of endings, and has a work of separation of 0.30 J/m² for this one", "BN ends, before relaxing and in one cell of its face, in BN, BN at 3.2 Å", "BP(111)B is made neutral by a partly filled outer plane, and ends, before relaxing and in 4 cells of its face, in B, P₄ at 2.0 Å, B₄ at 2.6 Å"], "other_endings": ["in the same DFT with BP ending in P₃, B₄ at 0.7 Å, P₄ at 2.6 Å, which ranks 0.07 J/m² behind: valence offset +0.26 eV, conduction offset −3.30 eV, dipole +0.34 eV and work of separation 0.30 J/m², with a bare ionisation energy of 6.66 eV for BP and P–B nearest across (its joined cell's furthest atom, of B, moved 0.51 Å; less sure, for a field in a slab and states deep in a bare slab's gap)"], "bonding": "shortest distance across 3.00 Å (B–N, the film's atom first); contacts within 1.17 times their covalent radii and 0.7 Å of both atoms' shortest: none", "structure": {"cell_A": [[-1.251, 6.501, 0.0], [-5.005, -4.334, 0.0], [0.0, 0.0, 56.0]], "symbols": "B N B N B N B N B N B N B N B N B N B N B N B N B N B N B N B N B N B N B N B N B N B N B N B N B N B N B N B N B N B N B N B N B N B N B N B N B N B N B N B N B N B N B B B P P P P B B B B P P P P B B B B P P P P B B B B P P P P B B B B P P P P B B B B P P P P B B B B P P P P B B B B P P P P B B B B P P P P B", "substrate_atoms": 84, "positions_from_the_learned_potential_A": [[-3.74, -0.72, 7.34], [-2.49, -1.44, 7.33], [-2.51, -1.45, 10.66], [-3.76, -0.73, 10.66], [-3.75, -0.72, 14.03], [-2.5, -1.44, 14.03], [-2.5, -1.44, 17.26], [-3.75, -0.72, 17.26], [-3.76, -0.72, 20.62], [-2.51, -1.44, 20.62], [-2.55, -1.45, 23.92], [-3.8, -0.73, 23.93], [-4.99, 1.44, 7.34], [-3.74, 0.72, 7.33], [-3.76, 0.71, 10.66], [-5.01, 1.44, 10.66], [-5.0, 1.44, 14.03], [-3.75, 0.72, 14.03], [-3.75, 0.72, 17.26], [-5.0, 1.44, 17.26], [-5.01, 1.45, 20.62], [-3.76, 0.72, 20.62], [-3.79, 0.72, 23.94], [-5.05, 1.44, 23.95], [-2.49, 1.44, 7.34], [-1.23, 0.72, 7.33], [-1.26, 0.71, 10.66], [-2.51, 1.44, 10.66], [-2.5, 1.44, 14.03], [-1.25, 0.72, 14.03], [-1.25, 0.72, 17.26], [-2.5, 1.44, 17.26], [-2.51, 1.45, 20.62], [-1.26, 0.72, 20.62], [-1.29, 0.72, 23.92], [-2.54, 1.44, 23.93], [-3.74, 3.61, 7.34], [-2.49, 2.89, 7.33], [-2.51, 2.88, 10.66], [-3.76, 3.6, 10.66], [-3.75, 3.61, 14.03], [-2.5, 2.89, 14.03], [-2.5, 2.89, 17.26], [-3.75, 3.61, 17.26], [-3.76, 3.61, 20.62], [-2.51, 2.89, 20.62], [-2.54, 2.89, 23.93], [-3.8, 3.61, 23.93], [-4.99, -2.89, 7.34], [-4.99, 2.89, 7.33], [-5.01, 2.88, 10.66], [-5.01, -2.9, 10.66], [-5.0, -2.89, 14.03], [-5.0, 2.89, 14.03], [-5.0, 2.89, 17.26], [-5.0, -2.89, 17.26], [-5.01, -2.89, 20.62], [-5.01, 2.89, 20.62], [-5.05, 2.88, 23.95], [-5.05, -2.89, 23.94], [-1.23, 3.61, 7.34], [-4.99, -1.44, 7.33], [-5.01, -1.45, 10.66], [-1.26, 3.6, 10.66], [-1.25, 3.61, 14.03], [-5.0, -1.44, 14.03], [-5.0, -1.44, 17.26], [-1.25, 3.61, 17.26], [-1.26, 3.61, 20.62], [-5.01, -1.44, 20.62], [-5.05, -1.45, 23.95], [-1.3, 3.61, 23.91], [-1.23, -0.72, 7.34], [-1.23, 5.06, 7.33], [-1.26, 5.05, 10.66], [-1.26, -0.73, 10.66], [-1.25, -0.72, 14.03], [-1.25, 5.06, 14.03], [-1.25, 5.06, 17.26], [-1.25, -0.72, 17.26], [-1.26, -0.72, 20.62], [-1.26, 5.06, 20.62], [-1.29, 5.05, 23.92], [-1.29, -0.73, 23.89], [-0.63, 2.9, 48.67], [-1.27, 6.28, 48.66], [-3.87, 4.03, 48.66], [-4.41, 2.21, 48.5], [-3.79, -0.98, 48.51], [-1.34, 1.14, 48.5], [-1.93, 4.4, 48.45], [-3.8, -1.02, 46.46], [-4.42, 2.23, 46.46], [-1.92, 4.4, 46.41], [-1.3, 1.14, 46.46], [-2.55, 2.58, 45.82], [-1.93, -0.66, 45.82], [-4.42, -2.83, 45.82], [-5.04, 0.43, 45.82], [-1.92, -0.66, 43.86], [-2.55, 2.59, 43.86], [-5.05, 0.42, 43.86], [-4.42, -2.83, 43.86], [-0.67, 2.95, 43.22], [-1.3, 6.2, 43.22], [-3.8, 4.04, 43.22], [-3.17, 0.79, 43.22], [-1.3, 6.2, 41.26], [-0.67, 2.95, 41.26], [-3.17, 0.79, 41.26], [-3.8, 4.04, 41.26], [-3.8, -1.02, 40.63], [-4.43, 2.23, 40.63], [-1.92, 4.4, 40.63], [-1.3, 1.15, 40.63], [-4.42, 2.23, 38.67], [-3.8, -1.02, 38.67], [-1.3, 1.15, 38.67], [-1.92, 4.4, 38.67], [-1.92, -0.66, 38.03], [-2.55, 2.59, 38.03], [-5.05, 0.42, 38.03], [-4.43, -2.83, 38.03], [-2.55, 2.59, 36.07], [-1.92, -0.66, 36.07], [-4.42, -2.83, 36.07], [-5.05, 0.42, 36.07], [-1.3, 6.2, 35.44], [-0.67, 2.95, 35.44], [-3.17, 0.79, 35.44], [-3.8, 4.04, 35.44], [-0.67, 2.95, 33.48], [-1.3, 6.2, 33.48], [-3.8, 4.04, 33.48], [-3.17, 0.79, 33.48], [-4.43, 2.23, 32.85], [-3.8, -1.02, 32.85], [-1.3, 1.15, 32.85], [-1.92, 4.4, 32.85], [-3.82, -1.02, 30.89], [-4.42, 2.23, 30.85], [-1.91, 4.39, 30.89], [-1.29, 1.17, 30.89], [-2.54, 2.6, 30.2], [-1.92, -0.65, 30.41], [-4.42, -2.82, 30.2], [-5.05, 0.43, 30.21], [-1.91, -0.65, 28.58], [-2.46, 2.61, 28.18], [-5.08, 0.34, 28.19], [-4.48, -2.75, 28.19], [-0.67, 2.96, 27.46], [-1.36, 6.19, 27.63], [-3.77, 4.12, 27.63], [-3.12, 0.74, 27.63], [-1.92, -0.65, 26.88]], "relaxed_positions_A": [[-3.74, -0.72, 7.34], [-2.49, -1.44, 7.33], [-2.51, -1.45, 10.66], [-3.76, -0.73, 10.66], [-3.75, -0.72, 14.03], [-2.5, -1.44, 14.03], [-2.5, -1.44, 17.26], [-3.75, -0.72, 17.26], [-3.77, -0.72, 20.59], [-2.52, -1.44, 20.59], [-2.58, -1.44, 23.89], [-3.83, -0.72, 23.9], [-4.99, 1.44, 7.34], [-3.74, 0.72, 7.33], [-3.76, 0.71, 10.66], [-5.01, 1.44, 10.66], [-5.0, 1.44, 14.03], [-3.75, 0.72, 14.03], [-3.75, 0.72, 17.26], [-5.0, 1.44, 17.26], [-5.02, 1.45, 20.59], [-3.77, 0.72, 20.59], [-3.83, 0.72, 23.91], [-5.08, 1.45, 23.93], [-2.49, 1.44, 7.34], [-1.23, 0.72, 7.33], [-1.26, 0.71, 10.66], [-2.51, 1.44, 10.66], [-2.5, 1.44, 14.03], [-1.25, 0.72, 14.03], [-1.25, 0.72, 17.26], [-2.5, 1.44, 17.26], [-2.52, 1.45, 20.59], [-1.27, 0.72, 20.59], [-1.32, 0.73, 23.9], [-2.58, 1.45, 23.9], [-3.74, 3.61, 7.34], [-2.49, 2.89, 7.33], [-2.51, 2.88, 10.66], [-3.76, 3.6, 10.66], [-3.75, 3.61, 14.03], [-2.5, 2.89, 14.03], [-2.5, 2.89, 17.26], [-3.75, 3.61, 17.26], [-3.77, 3.61, 20.59], [-2.52, 2.89, 20.59], [-2.57, 2.89, 23.9], [-3.83, 3.61, 23.9], [-4.99, -2.89, 7.34], [-4.99, 2.89, 7.33], [-5.01, 2.88, 10.66], [-5.01, -2.9, 10.66], [-5.0, -2.89, 14.03], [-5.0, 2.89, 14.03], [-5.0, 2.89, 17.26], [-5.0, -2.89, 17.26], [-5.02, -2.89, 20.59], [-5.02, 2.89, 20.59], [-5.08, 2.89, 23.91], [-5.08, -2.89, 23.91], [-1.23, 3.61, 7.34], [-4.99, -1.44, 7.33], [-5.01, -1.45, 10.66], [-1.26, 3.6, 10.66], [-1.25, 3.61, 14.03], [-5.0, -1.44, 14.03], [-5.0, -1.44, 17.26], [-1.25, 3.61, 17.26], [-1.27, 3.61, 20.59], [-5.02, -1.44, 20.59], [-5.08, -1.44, 23.91], [-1.33, 3.61, 23.88], [-1.23, -0.72, 7.34], [-1.23, 5.06, 7.33], [-1.26, 5.05, 10.66], [-1.26, -0.73, 10.66], [-1.25, -0.72, 14.03], [-1.25, 5.06, 14.03], [-1.25, 5.06, 17.26], [-1.25, -0.72, 17.26], [-1.27, -0.72, 20.59], [-1.27, 5.06, 20.59], [-1.32, 5.06, 23.9], [-1.33, -0.72, 23.89], [-0.59, 2.9, 48.66], [-1.24, 6.28, 48.66], [-3.84, 4.03, 48.66], [-4.37, 2.22, 48.49], [-3.76, -0.98, 48.5], [-1.3, 1.15, 48.5], [-1.89, 4.4, 48.44], [-3.76, -1.01, 46.45], [-4.39, 2.23, 46.45], [-1.89, 4.4, 46.4], [-1.27, 1.15, 46.45], [-2.51, 2.59, 45.81], [-1.89, -0.65, 45.81], [-4.39, -2.82, 45.81], [-5.01, 0.43, 45.81], [-1.89, -0.66, 43.85], [-2.51, 2.59, 43.85], [-5.02, 0.43, 43.85], [-4.39, -2.82, 43.85], [-0.64, 2.95, 43.22], [-1.26, 6.21, 43.22], [-3.77, 4.04, 43.22], [-3.14, 0.79, 43.22], [-1.26, 6.21, 41.25], [-0.64, 2.95, 41.25], [-3.14, 0.79, 41.25], [-3.77, 4.04, 41.25], [-3.77, -1.02, 40.62], [-4.39, 2.23, 40.62], [-1.89, 4.4, 40.62], [-1.26, 1.15, 40.62], [-4.39, 2.23, 38.66], [-3.77, -1.02, 38.66], [-1.26, 1.15, 38.66], [-1.89, 4.4, 38.66], [-1.89, -0.66, 38.03], [-2.51, 2.59, 38.03], [-5.02, 0.43, 38.03], [-4.39, -2.82, 38.03], [-2.51, 2.59, 36.07], [-1.89, -0.66, 36.07], [-4.39, -2.82, 36.07], [-5.02, 0.43, 36.07], [-1.26, 6.21, 35.43], [-0.64, 2.95, 35.43], [-3.14, 0.79, 35.43], [-3.77, 4.04, 35.43], [-0.64, 2.95, 33.47], [-1.26, 6.21, 33.47], [-3.77, 4.04, 33.47], [-3.14, 0.79, 33.47], [-4.39, 2.23, 32.84], [-3.77, -1.02, 32.84], [-1.26, 1.15, 32.84], [-1.89, 4.4, 32.84], [-3.79, -1.02, 30.88], [-4.39, 2.23, 30.85], [-1.87, 4.38, 30.88], [-1.26, 1.17, 30.88], [-2.52, 2.59, 30.18], [-1.89, -0.66, 30.39], [-4.39, -2.83, 30.19], [-5.02, 0.43, 30.18], [-1.89, -0.66, 28.56], [-2.43, 2.61, 28.17], [-5.04, 0.34, 28.17], [-4.45, -2.76, 28.17], [-0.63, 2.95, 27.41], [-1.34, 6.19, 27.61], [-3.74, 4.11, 27.61], [-3.08, 0.73, 27.61], [-1.88, -0.66, 26.84]], "largest_force_eV_per_A": 0.022}, "notes_on_the_results": {"warnings": ["Alone, the slab of BP has states deep in its gap, as a face that isn't fully reconstructed does. Its bare levels, the dipole and the work may therefore be far from a real surface's, and so may the line-up where the crystals hardly bond.", "The joined cell has rearranged, moving an atom of B in BP by 2.2 Å, and another search could end elsewhere.", "Alone, the slab of BP has rearranged, moving an atom of B by 2.2 Å. Its bare levels are that slab's, and the work is measured against it."]}, "run_times": ["structure search with the learned potential PET-MAD and D3 (156 atoms): 494 s on 16 vCPUs (Intel Xeon).", "r²SCAN+rVV10 potentials and edges of a bulk crystal in our DFT code, 2 runs (2 to 4 atoms): 3 to 6 s each on 16 vCPUs (AMD EPYC, Intel Xeon).", "HSE06 band edges of a bulk crystal in our DFT code, 2 runs (2 to 4 atoms): 4 to 7 s each on 16 vCPUs (AMD EPYC, Intel Xeon).", "r²SCAN+rVV10 relaxation of a slab in our DFT code, 5 runs (72 to 156 atoms): 41 to 619 s each on 16 vCPUs (AMD EPYC).", "r²SCAN+rVV10 single point of a slab in our DFT code, 5 runs (72 to 156 atoms): 24 to 101 s each on 16 vCPUs (AMD EPYC)."]}